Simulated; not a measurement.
{"subject": "Diffusion of H along the Σ9 (221)[1-10] symmetric tilt boundary of Rh (fcc)", "series": ["Solutes and the host's own atoms diffusing along the Σ9 (221)[1-10] symmetric tilt boundary of Rh (fcc), in which the moving element changes", "Diffusion of H along grain boundaries of Rh (fcc), in which the boundary changes", "Diffusion of H along the Σ9 (221)[1-10] symmetric tilt boundary of metals, in which the host changes"], "method": "Plane-wave PAW r²SCAN, at a cutoff of 510 eV, with no spin–orbit coupling, zero-point energy, tunnelling or entropy. The periodic cell has 152 sites and one defect, 9.7 Å from its images. Its size is fixed, as are the atoms at its second boundary, 12.3 Å away. The perfect crystal's cell has 108 sites, and meshes that are about as dense. A learned potential proposed the defect's forms and the hops between them, some of several atoms at once, within about 4.5 Å of the boundary. An optimiser of ours then relaxed on r²SCAN's forces the forms that might be lowest, and the forms and saddles of the lowest routes, aiming at 0.03 eV/Å, on 4 k-points and with a Gaussian smearing of 0.25 eV. Those runs had no spin. Hops in which atoms pass from site to site in a ring round the cell were left out. Each relaxed hop was traced from end to end, in steps that move no atom by more than about 0.7 Å, so a short one may have no points but its ends and its top. No frequencies were calculated. Each energy is a single point on 28 k-points, with a search for lower electronic states, extrapolated from a smearing of 0.15 eV. There the program solves a few k-points and interpolates to the rest, and the search's trials take a coarser mesh. The other methods are such single points on r²SCAN's deciding structures, on 28 k-points, scaled to their own volume of Rh: PBEsol (480 eV, lengths × 0.9943) and RPBE (480 eV, lengths × 1.0142). Lengths, charges and moments are r²SCAN's. A route is a chain of hops that carries H on without end, at least partly along the named direction, and its migration barrier is its highest point over that defect's lowest form. Each activation energy counts from the lowest state in its own cell, so where the boundary binds the mover it can have a higher one than the crystal and still carry more. An activation energy adds the cost of forming that defect from the lowest state of H in the same cell, with the host's atoms taken from or given to the perfect crystal. H was made to travel only as an interstitial.", "known_errors": "In random cases without a gap, a second search, twice as hard and on another potential, changed the easiest direction's value by 0.03 eV on average (2% of the mean value), and by over 0.1 eV in 4 of 32, and the other direction's by 0.02 eV on average (1% of the mean value), and by over 0.1 eV in 3 of 32. In tests, mostly of metals' grain boundaries, a new search in a cell of about twice the area changed the easiest direction's value by 0.15 eV on average (8% of the mean value), and by over 0.1 eV in 7 of 12, and the other direction's by 0.13 eV on average (6% of the mean value), and by over 0.1 eV in 3 of 11. One ordered boundary or interface at 0 K isn't a real one, which is more disordered and has many routes.", "lab_check": "This sort missed its lab check, of activation energies in metals. Differences between guests in one metal were off by 0.41 eV, or 148% of their measured size. Differences between metals' self-diffusion were off by 0.50 eV, or 54% of their measured size. Most guests' measurements are of the triple product, which includes segregation, and were compared with the route's top over the guest in the perfect crystal. The median of three of our higher-energy boundaries stood for a polycrystal. Each was taken in its easiest direction, though a real polycrystal needs the harder ones too.", "clean_boundary": {"method": "r²SCAN", "crystal": "fcc", "sigma": 9, "disorientation_deg": 38.94, "energy_J_m2": 1.179, "excess_volume_A": 0.27, "work_of_separation_J_m2": 3.84, "roomiest_hole_radius_A": 2.08, "roomiest_hole_radius_in_the_bulk_A": 1.9, "repeat_in_coincidence_cells": 1, "found_by": "A search of 1,850 trials on interatomic potentials, ranked by the learned PET-MAD, varied the grains' slide, the boundary's number of atoms and its repeat, at the crystal's composition. r²SCAN relaxed the lowest candidates, and this is the lowest of those that ended soundly, or the simplest that ties with it."}, "in_the_perfect_crystal": [{"defect": "H on a site", "searched": {"PET-MAD": {"starts": 5, "forms": 1}, "r²SCAN": {"forms": 1}}, "forms": [{"form": "A", "H": {"neighbours_A": {"Rh": [1.81, 1.81, 1.81]}, "next_atom_beyond_those_A": 2.94, "Voronoi_volume_A3": 12.0, "from_the_nearest_Rh_site_A": 1.25, "Bader_charge_e": -0.11}, "over_the_lowest_form_eV": {"r²SCAN": 0.0}}], "lowest_form_over_the_lowest_state_of_H_here_eV": {"r²SCAN": 1.33, "PBEsol": 1.6, "RPBE": 1.29}}, {"defect": "H as an interstitial", "searched": {"PET-MAD": {"starts": 23, "forms": 2, "paths": 8}, "r²SCAN": {"forms": 2, "paths": 1}}, "forms": [{"form": "A", "H": {"neighbours_A": {"Rh": [1.94, 1.94, 1.94, 1.94, 1.94, 1.94]}, "next_atom_beyond_those_A": 3.3, "Voronoi_volume_A3": 7.3, "Bader_charge_e": -0.1}, "over_the_lowest_form_eV": {"r²SCAN": 0.0}}, {"form": "B", "H": {"neighbours_A": {"Rh": [1.74, 1.74, 1.74, 1.74]}, "next_atom_beyond_those_A": 3.16, "Voronoi_volume_A3": 8.3, "Bader_charge_e": -0.18}, "over_the_lowest_form_eV": {"r²SCAN": 0.24}}], "lowest_form_over_the_lowest_state_of_H_here_eV": {"r²SCAN": 0.0, "PBEsol": 0.0, "RPBE": 0.0}, "main_hops": [{"hop": 1, "between_forms": ["A", "B"], "atoms_that_move_A": [["H", 1.64]], "H_at_the_top": {"neighbours_A": {"Rh": [1.67, 1.67, 1.68]}, "next_atom_beyond_those_A": 2.21, "Voronoi_volume_A3": 8.2, "Bader_charge_e": -0.14}, "top_over_its_two_ends_eV": {"r²SCAN": [0.38, 0.14]}, "top_over_the_lowest_form_eV": {"r²SCAN": 0.38}}], "lowest_route_in_any_direction": {"hops_in_a_repeat": 2, "repeat_A": 2.69, "highest_hop": 1, "migration_barrier_eV": {"r²SCAN": 0.38, "PBEsol": 0.49, "RPBE": 0.37}}}], "at_the_boundary": [{"defect": "H on a site", "searched": {"PET-MAD": {"starts": 23, "forms": 10}, "r²SCAN": {"forms": 2}}, "forms": [{"form": "A", "H": {"height_A": 1.0, "neighbours_A": {"Rh": [1.77, 1.87, 1.88]}, "next_atom_beyond_those_A": 2.67, "Voronoi_volume_A3": 11.6, "from_the_nearest_Rh_site_A": 1.14, "Bader_charge_e": -0.13}, "over_the_lowest_form_eV": {"r²SCAN": 0.0}}, {"form": "B", "H": {"height_A": 1.72, "neighbours_A": {"Rh": [1.82, 1.82, 1.87, 2.29]}, "next_atom_beyond_those_A": 2.98, "Voronoi_volume_A3": 11.7, "from_the_nearest_Rh_site_A": 1.31, "Bader_charge_e": -0.12}, "over_the_lowest_form_eV": {"r²SCAN": 0.03}}], "lowest_form_over_the_lowest_state_of_H_here_eV": {"r²SCAN": 1.31, "PBEsol": 1.46, "RPBE": 1.22}}, {"defect": "H as an interstitial", "searched": {"PET-MAD": {"starts": 71, "forms": 23, "paths": 340}, "r²SCAN": {"forms": 6, "paths": 6, "further_tops_looked_at": 10}}, "forms": [{"form": "A", "H": {"height_A": 0.8, "neighbours_A": {"Rh": [1.87, 1.91, 1.94, 2.15, 2.16]}, "next_atom_beyond_those_A": 2.9, "Voronoi_volume_A3": 10.1, "Bader_charge_e": -0.09}, "over_the_lowest_form_eV": {"r²SCAN": 0.0}}, {"form": "B", "H": {"height_A": 1.0, "neighbours_A": {"Rh": [1.84, 1.84, 1.85, 2.13]}, "next_atom_beyond_those_A": 2.63, "Voronoi_volume_A3": 9.6, "Bader_charge_e": -0.12}, "over_the_lowest_form_eV": {"r²SCAN": 0.06}}, {"form": "C", "H": {"height_A": 0.57, "neighbours_A": {"Rh": [1.81, 1.88, 1.89, 2.25, 2.26]}, "next_atom_beyond_those_A": 2.87, "Voronoi_volume_A3": 9.6, "Bader_charge_e": -0.11}, "over_the_lowest_form_eV": {"r²SCAN": 0.1}}, {"form": "D", "H": {"height_A": 2.18, "neighbours_A": {"Rh": [1.79, 1.91, 1.91, 2.01, 2.01, 2.17]}, "next_atom_beyond_those_A": 3.2, "Voronoi_volume_A3": 7.6, "Bader_charge_e": -0.1}, "over_the_lowest_form_eV": {"r²SCAN": 0.29}}, {"form": "E", "H": {"height_A": 2.93, "neighbours_A": {"Rh": [1.92, 1.92, 1.92, 1.93, 1.97, 1.97]}, "next_atom_beyond_those_A": 3.29, "Voronoi_volume_A3": 7.3, "Bader_charge_e": -0.11}, "over_the_lowest_form_eV": {"r²SCAN": 0.3}}, {"form": "F", "H": {"height_A": 1.96, "neighbours_A": {"Rh": [1.77, 1.78, 1.78, 1.78]}, "next_atom_beyond_those_A": 2.58, "Voronoi_volume_A3": 8.4, "Bader_charge_e": -0.17}, "over_the_lowest_form_eV": {"r²SCAN": 0.42}}], "lowest_form_over_the_lowest_state_of_H_here_eV": {"r²SCAN": 0.0, "PBEsol": 0.0, "RPBE": 0.0}, "main_hops": [{"hop": 1, "between_forms": ["A", "B"], "atoms_that_move_A": [["H", 1.54]], "H_at_the_top": {"height_A": 0.92, "neighbours_A": {"Rh": [1.76, 1.79]}, "next_atom_beyond_those_A": 2.29, "Voronoi_volume_A3": 9.8, "Bader_charge_e": -0.09}, "top_over_its_two_ends_eV": {"r²SCAN": [0.11, 0.04]}, "top_over_the_lowest_form_eV": {"r²SCAN": 0.11}}, {"hop": 2, "between_forms": ["F", "D"], "atoms_that_move_A": [["H", 1.52]], "H_at_the_top": {"height_A": 2.03, "neighbours_A": {"Rh": [1.7, 1.72, 1.73]}, "next_atom_beyond_those_A": 2.23, "Voronoi_volume_A3": 8.5, "Bader_charge_e": -0.13}, "top_over_its_two_ends_eV": {"r²SCAN": [0.07, 0.2]}, "top_over_the_lowest_form_eV": {"r²SCAN": 0.5}}, {"hop": 3, "between_forms": ["C", "D"], "atoms_that_move_A": [["H", 2.75]], "H_at_the_top": {"height_A": 1.26, "neighbours_A": {"Rh": [1.68, 1.7, 1.7]}, "next_atom_beyond_those_A": 2.5, "Voronoi_volume_A3": 8.7, "Bader_charge_e": -0.14}, "top_over_its_two_ends_eV": {"r²SCAN": [0.42, 0.22]}, "top_over_the_lowest_form_eV": {"r²SCAN": 0.52}}, {"hop": 4, "between_forms": ["F", "E"], "atoms_that_move_A": [["H", 1.68]], "H_at_the_top": {"height_A": 2.34, "neighbours_A": {"Rh": [1.7, 1.7, 1.71]}, "next_atom_beyond_those_A": 2.3, "Voronoi_volume_A3": 8.4, "Bader_charge_e": -0.12}, "top_over_its_two_ends_eV": {"r²SCAN": [0.12, 0.24]}, "top_over_the_lowest_form_eV": {"r²SCAN": 0.54}}, {"hop": 5, "between_forms": ["B", "E"], "atoms_that_move_A": [["H", 2.01]], "H_at_the_top": {"height_A": 2.03, "neighbours_A": {"Rh": [1.67, 1.67, 1.67]}, "next_atom_beyond_those_A": 2.6, "Voronoi_volume_A3": 9.2, "Bader_charge_e": -0.14}, "top_over_its_two_ends_eV": {"r²SCAN": [0.48, 0.25]}, "top_over_the_lowest_form_eV": {"r²SCAN": 0.55}}], "lowest_route_along_[1-10]": {"hops_in_a_repeat": 2, "repeat_A": {"[1-10]": 2.69, "[11-4]": 0.0}, "highest_hop": 1, "migration_barrier_eV": {"r²SCAN": 0.11, "PBEsol": 0.11, "RPBE": 0.09}}, "lowest_route_along_[11-4]": {"hops_in_a_repeat": 10, "repeat_A": {"[1-10]": 2.69, "[11-4]": 8.06}, "highest_hop": 5, "migration_barrier_eV": {"r²SCAN": 0.55, "PBEsol": 0.68, "RPBE": 0.5}}}], "result": {"in the perfect crystal": {"carried_in_r²SCAN_by": "H as an interstitial", "activation_energy_eV": {"r²SCAN": 0.38, "PBEsol": 0.49, "RPBE": 0.37}}, "along [1-10]": {"carried_in_r²SCAN_by": "H as an interstitial", "activation_energy_eV": {"r²SCAN": 0.11, "PBEsol": 0.11, "RPBE": 0.09}}, "along [11-4]": {"carried_in_r²SCAN_by": "H as an interstitial", "activation_energy_eV": {"r²SCAN": 0.55, "PBEsol": 0.68, "RPBE": 0.5}}, "segregation_energy_eV_negative_if_bound": {"r²SCAN": -0.34, "PBEsol": -0.34, "RPBE": -0.27}, "easiest_top_over_the_lowest_state_in_the_perfect_crystal_eV": {"r²SCAN": -0.23, "PBEsol": -0.23, "RPBE": -0.18}, "easiest_direction_less_the_perfect_crystal_eV": {"r²SCAN": -0.27, "PBEsol": -0.38, "RPBE": -0.29}, "agreement": "The methods agree on the sign. In r²SCAN, PBEsol and RPBE the activation energy is lower along the boundary. They span 0.11 eV, or 29% of the largest.", "with_the_segregation_energy_counted": {"about": "That difference plus the segregation energy is the change in the activation energy of the flux of H, while it's dilute and in equilibrium with the perfect crystal. A strongly bound one soon fills its sites, and then gains less.", "easiest_direction_less_the_perfect_crystal_eV": {"r²SCAN": -0.61, "PBEsol": -0.72, "RPBE": -0.56}, "agreement": "The methods agree on the sign. In r²SCAN, PBEsol and RPBE that flux has a lower activation energy along the boundary. They span 0.16 eV, or 22% of the largest."}, "log10_rates": {"about": "The common logarithm of (kT/h) exp(−E/kT), per second, with that activation energy as E. The prefactor is assumed, and entropies and correlation are left out, so it may be off by a few powers of ten.", "at_100_C": {"easiest direction": {"r²SCAN": 11.4, "PBEsol": 11.4, "RPBE": 11.7, "spread": 0.3}, "perfect crystal": {"r²SCAN": 7.8, "PBEsol": 6.3, "RPBE": 7.9, "spread": 1.6}}, "at_400_C": {"easiest direction": {"r²SCAN": 12.3, "PBEsol": 12.3, "RPBE": 12.5, "spread": 0.2}, "perfect crystal": {"r²SCAN": 10.3, "PBEsol": 9.5, "RPBE": 10.4, "spread": 0.9}}}}, "structures": {"of": "H as an interstitial, at the boundary, relaxed in r²SCAN", "cell_A": [[5.3749, 8.0623, 0.0], [-5.3749, 8.0623, 0.0], [0.0, 0.0, 24.6096]], "boundary_at_z_A": 12.3, "symbols": "Rh Rh Rh Rh Rh Rh Rh Rh Rh Rh Rh Rh Rh Rh Rh Rh Rh Rh Rh Rh Rh Rh Rh Rh Rh Rh Rh Rh Rh Rh Rh Rh Rh Rh Rh Rh Rh Rh Rh Rh Rh Rh Rh Rh Rh Rh Rh Rh Rh Rh Rh Rh Rh Rh Rh Rh Rh Rh Rh Rh Rh Rh Rh Rh Rh Rh Rh Rh Rh Rh Rh Rh Rh Rh Rh Rh Rh Rh Rh Rh Rh Rh Rh Rh Rh Rh Rh Rh Rh Rh Rh Rh Rh Rh Rh Rh Rh Rh Rh Rh Rh Rh Rh Rh Rh Rh Rh Rh Rh Rh Rh Rh Rh Rh Rh Rh Rh Rh Rh Rh Rh Rh Rh Rh Rh Rh Rh Rh Rh Rh Rh Rh Rh Rh Rh Rh Rh Rh Rh Rh Rh Rh Rh Rh Rh Rh Rh Rh Rh Rh Rh Rh H", "lowest_form_A": [[-2.02, 10.11, 0.55], [-0.67, 12.27, 1.1], [-2.02, 14.61, 1.68], [-0.67, 10.58, 22.92], [-2.02, 8.24, 23.51], [-0.67, 14.14, 24.06], [0.67, 2.05, 0.55], [2.02, 4.21, 1.1], [0.67, 6.54, 1.68], [2.02, 2.51, 22.92], [0.67, 0.18, 23.51], [2.02, 6.08, 24.06], [0.67, 10.11, 0.55], [2.02, 12.27, 1.1], [0.67, 14.61, 1.68], [2.02, 10.58, 22.92], [0.67, 8.24, 23.51], [2.02, 14.14, 24.06], [3.36, 10.11, 0.55], [4.7, 12.27, 1.1], [3.36, 14.61, 1.68], [4.7, 10.58, 22.92], [3.36, 8.24, 23.51], [4.7, 14.14, 24.06], [-0.67, 8.73, 2.36], [-2.02, 10.98, 3.01], [-0.67, 13.23, 3.61], [-2.02, 15.46, 4.24], [-0.67, 9.64, 4.9], [-2.02, 11.89, 5.52], [-0.67, 14.12, 6.15], [-2.02, 8.28, 6.78], [-0.67, 10.53, 7.4], [-2.02, 12.78, 8.05], [-0.67, 15.0, 8.69], [-2.02, 9.19, 9.29], [-0.67, 11.44, 9.93], [-2.02, 13.62, 10.61], [-0.67, 15.96, 11.21], [-2.03, 10.08, 11.74], [-0.68, 14.07, 12.85], [-2.02, 11.91, 13.42], [-0.68, 9.57, 13.97], [-2.02, 15.45, 14.67], [-0.67, 13.2, 15.32], [-2.02, 10.95, 15.92], [-0.67, 8.73, 16.56], [-2.02, 14.55, 17.21], [-0.68, 12.29, 17.82], [-2.02, 10.07, 18.46], [-0.67, 15.92, 19.09], [-2.02, 13.66, 19.71], [-0.67, 11.42, 20.37], [-2.02, 9.2, 21.0], [-0.67, 15.01, 21.6], [-2.02, 12.76, 22.25], [2.02, 0.67, 2.36], [0.67, 2.92, 3.01], [2.02, 5.17, 3.61], [0.67, 7.39, 4.24], [2.01, 1.57, 4.9], [0.67, 3.83, 5.52], [2.01, 6.05, 6.15], [0.67, 0.21, 6.78], [2.01, 2.47, 7.4], [0.67, 4.72, 8.05], [2.01, 6.94, 8.69], [0.67, 1.12, 9.29], [2.01, 3.38, 9.93], [0.67, 5.56, 10.61], [2.02, 7.9, 11.21], [0.67, 2.0, 11.75], [2.02, 6.0, 12.85], [0.67, 3.84, 13.42], [2.0, 1.51, 13.98], [0.69, 7.38, 14.69], [2.02, 5.14, 15.32], [0.67, 2.89, 15.92], [2.01, 0.66, 16.55], [0.67, 6.49, 17.22], [2.01, 4.23, 17.83], [0.67, 2.01, 18.46], [2.02, 7.86, 19.09], [0.67, 5.59, 19.71], [2.01, 3.36, 20.37], [0.67, 1.13, 21.0], [2.01, 6.95, 21.6], [0.67, 4.7, 22.25], [2.02, 8.73, 2.36], [0.67, 10.98, 3.01], [2.02, 13.23, 3.61], [0.67, 15.46, 4.24], [2.02, 9.64, 4.9], [0.67, 11.89, 5.52], [2.02, 14.12, 6.15], [0.67, 8.28, 6.78], [2.02, 10.54, 7.4], [0.67, 12.78, 8.05], [2.02, 15.0, 8.69], [0.67, 9.19, 9.29], [2.02, 11.44, 9.93], [0.67, 13.62, 10.61], [2.01, 15.96, 11.21], [0.68, 10.08, 11.74], [2.01, 14.06, 12.85], [0.67, 11.91, 13.42], [2.02, 9.57, 13.98], [0.67, 15.45, 14.67], [2.01, 13.2, 15.32], [0.67, 10.95, 15.92], [2.02, 8.73, 16.55], [0.67, 14.55, 17.21], [2.01, 12.29, 17.83], [0.67, 10.07, 18.46], [2.02, 15.92, 19.09], [0.67, 13.66, 19.71], [2.01, 11.42, 20.37], [0.67, 9.2, 21.0], [2.01, 15.01, 21.6], [0.67, 12.76, 22.25], [4.7, 8.73, 2.36], [3.36, 10.98, 3.01], [4.7, 13.23, 3.61], [3.36, 15.46, 4.24], [4.7, 9.64, 4.9], [3.36, 11.89, 5.52], [4.7, 14.12, 6.14], [3.36, 8.28, 6.78], [4.7, 10.53, 7.4], [3.36, 12.78, 8.05], [4.7, 15.0, 8.69], [3.36, 9.18, 9.29], [4.7, 11.44, 9.93], [3.36, 13.63, 10.61], [4.7, 15.97, 11.2], [3.36, 10.06, 11.75], [4.7, 14.05, 12.85], [3.36, 11.91, 13.42], [4.7, 9.57, 13.98], [3.34, 15.44, 14.69], [4.7, 13.19, 15.33], [3.36, 10.95, 15.92], [4.7, 8.73, 16.55], [3.36, 14.55, 17.22], [4.7, 12.29, 17.83], [3.36, 10.07, 18.46], [4.7, 15.92, 19.1], [3.36, 13.66, 19.71], [4.7, 11.42, 20.37], [3.36, 9.2, 21.0], [4.7, 15.01, 21.6], [3.36, 12.76, 22.25], [-0.68, 7.91, 13.1]], "top_of_the_easiest_route_A": [[-2.02, 10.11, 0.55], [-0.67, 12.27, 1.1], [-2.02, 14.61, 1.68], [-0.67, 10.58, 22.92], [-2.02, 8.24, 23.51], [-0.67, 14.14, 24.06], [0.67, 2.05, 0.55], [2.02, 4.21, 1.1], [0.67, 6.54, 1.68], [2.02, 2.51, 22.92], [0.67, 0.18, 23.51], [2.02, 6.08, 24.06], [0.67, 10.11, 0.55], [2.02, 12.27, 1.1], [0.67, 14.61, 1.68], [2.02, 10.58, 22.92], [0.67, 8.24, 23.51], [2.02, 14.14, 24.06], [3.36, 10.11, 0.55], [4.7, 12.27, 1.1], [3.36, 14.61, 1.68], [4.7, 10.58, 22.92], [3.36, 8.24, 23.51], [4.7, 14.14, 24.06], [-0.67, 8.73, 2.36], [-2.02, 10.98, 3.01], [-0.67, 13.23, 3.61], [-2.02, 15.45, 4.24], [-0.67, 9.63, 4.9], [-2.01, 11.89, 5.52], [-0.67, 14.11, 6.15], [-2.02, 8.27, 6.78], [-0.67, 10.53, 7.4], [-2.01, 12.77, 8.05], [-0.67, 14.99, 8.69], [-2.01, 9.18, 9.28], [-0.67, 11.43, 9.93], [-2.01, 13.61, 10.61], [-0.67, 15.95, 11.2], [-2.03, 10.06, 11.75], [-0.68, 14.08, 12.85], [-2.02, 11.91, 13.41], [-0.69, 9.61, 14.0], [-2.01, 15.46, 14.67], [-0.68, 13.21, 15.32], [-2.02, 10.96, 15.93], [-0.68, 8.73, 16.56], [-2.02, 14.56, 17.21], [-0.68, 12.3, 17.83], [-2.02, 10.08, 18.46], [-0.67, 15.92, 19.09], [-2.02, 13.66, 19.71], [-0.68, 11.42, 20.37], [-2.02, 9.2, 21.0], [-0.67, 15.01, 21.6], [-2.02, 12.76, 22.25], [2.02, 0.67, 2.36], [0.67, 2.92, 3.01], [2.02, 5.17, 3.61], [0.67, 7.39, 4.24], [2.02, 1.57, 4.9], [0.67, 3.83, 5.52], [2.02, 6.05, 6.15], [0.67, 0.21, 6.78], [2.02, 2.47, 7.4], [0.67, 4.71, 8.05], [2.02, 6.93, 8.69], [0.67, 1.12, 9.29], [2.02, 3.37, 9.93], [0.67, 5.55, 10.62], [2.03, 7.88, 11.18], [0.67, 1.99, 11.76], [2.02, 6.01, 12.84], [0.67, 3.85, 13.41], [2.01, 1.52, 13.98], [0.68, 7.38, 14.67], [2.01, 5.15, 15.32], [0.67, 2.9, 15.92], [2.01, 0.67, 16.55], [0.67, 6.49, 17.23], [2.01, 4.24, 17.83], [0.67, 2.02, 18.46], [2.01, 7.86, 19.09], [0.67, 5.6, 19.72], [2.01, 3.36, 20.37], [0.67, 1.13, 21.0], [2.01, 6.95, 21.6], [0.67, 4.7, 22.25], [2.02, 8.73, 2.36], [0.67, 10.98, 3.01], [2.02, 13.23, 3.61], [0.67, 15.45, 4.24], [2.02, 9.63, 4.9], [0.67, 11.89, 5.52], [2.02, 14.11, 6.15], [0.67, 8.27, 6.78], [2.02, 10.53, 7.4], [0.68, 12.77, 8.05], [2.02, 14.99, 8.69], [0.68, 9.18, 9.28], [2.02, 11.43, 9.94], [0.67, 13.61, 10.62], [2.02, 15.95, 11.2], [0.68, 10.06, 11.74], [2.01, 14.08, 12.85], [0.67, 11.93, 13.4], [2.03, 9.6, 14.0], [0.67, 15.46, 14.67], [2.01, 13.21, 15.32], [0.67, 10.96, 15.92], [2.01, 8.73, 16.55], [0.67, 14.56, 17.21], [2.01, 12.3, 17.83], [0.67, 10.08, 18.46], [2.01, 15.92, 19.09], [0.67, 13.66, 19.71], [2.01, 11.42, 20.37], [0.67, 9.2, 21.0], [2.01, 15.01, 21.6], [0.67, 12.76, 22.25], [4.7, 8.73, 2.36], [3.36, 10.98, 3.01], [4.7, 13.23, 3.61], [3.36, 15.45, 4.24], [4.7, 9.63, 4.9], [3.36, 11.89, 5.52], [4.7, 14.11, 6.15], [3.36, 8.27, 6.78], [4.71, 10.53, 7.4], [3.36, 12.77, 8.05], [4.7, 14.99, 8.69], [3.36, 9.18, 9.28], [4.7, 11.43, 9.93], [3.36, 13.61, 10.62], [4.7, 15.94, 11.18], [3.36, 10.05, 11.75], [4.7, 14.06, 12.85], [3.36, 11.92, 13.41], [4.7, 9.58, 13.98], [3.34, 15.45, 14.68], [4.7, 13.2, 15.32], [3.36, 10.96, 15.92], [4.7, 8.74, 16.55], [3.36, 14.56, 17.21], [4.7, 12.3, 17.83], [3.36, 10.08, 18.46], [4.7, 15.92, 19.09], [3.36, 13.66, 19.71], [4.7, 11.42, 20.37], [3.36, 9.2, 21.0], [4.7, 15.01, 21.6], [3.36, 12.76, 22.25], [0.27, 8.35, 13.22]]}, "run_times": ["search for forms and paths on the learned potential PET-MAD, 12 runs (108 to 153 atoms): 3 to 328 s each on 8 vCPUs (AMD EPYC, Intel Xeon).", "search for forms and paths on the learned potential PET-MAD (153 atoms): 3,569 s on 16 vCPUs (AMD EPYC).", "r²SCAN relaxations of forms, paths and saddles in the DFT code, 19 runs (152 to 153 atoms): 139 to 3,208 s each on 16 vCPUs (AMD EPYC, Intel Xeon).", "r²SCAN single point, with a search for lower electronic states, in the DFT code, 14 runs (108 to 153 atoms): 38 to 83 s each on one H100.", "PBEsol stresses of the perfect crystal, for its lattice, in the DFT code (1 atoms): 6 s on 16 vCPUs (AMD EPYC).", "PBEsol single point, with a search for lower electronic states, in the DFT code, 9 runs (108 to 153 atoms): 21 to 31 s each on one H100.", "RPBE stresses of the perfect crystal, for its lattice, in the DFT code (1 atoms): 5 s on 16 vCPUs (AMD EPYC).", "RPBE single point, with a search for lower electronic states, in the DFT code, 9 runs (108 to 153 atoms): 22 to 39 s each on one H100.", "r²SCAN single point, with a search for lower electronic states, in the DFT code, 5 runs (108 to 152 atoms): 302 to 1,569 s each on 16 vCPUs (AMD EPYC 9R45, Intel Xeon).", "PBEsol single point, with a search for lower electronic states, in the DFT code (152 atoms): 945 s on 16 vCPUs (Intel Xeon).", "RPBE single point, with a search for lower electronic states, in the DFT code (152 atoms): 661 s on 16 vCPUs (Intel Xeon).", "r²SCAN relaxations of forms, paths and saddles in the DFT code, 4 runs (108 to 109 atoms): 392 to 655 s each on 8 vCPUs (Intel Xeon).", "PBEsol single point, with a search for lower electronic states, in the DFT code (108 atoms): 21 s on one H200.", "RPBE single point, with a search for lower electronic states, in the DFT code (108 atoms): 22 s on one H200."]}